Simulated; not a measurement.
{"material": "I-42m Zr₃GeO₈(001) on Fm-3m MnS(100)", "family": "junctions of semiconductors and insulators", "design": {"substrate": "MnS", "film": "Zr3GeO8", "fit": 1}, "method": "One abrupt interface between two stoichiometric slabs in vacuum, at 0 K, with the film strained to the substrate. Indices are on the axes of each space group's standard setting. Each crystal was relaxed beforehand in r²SCAN+rVV10 in VASP. The learned potential PET-MAD ranked its faces and endings, and with D3 chose the arrangement, and but for magnetic metals and some other magnets set the film's thinning and inner displacements and each slab's far face, which DFT holds as they are. r²SCAN+rVV10 in our DFT code (PAW, 480 eV, dipole correction) relaxed up to 6 Å on each side of the interface, and the same atoms of each slab alone, for up to three pairs of endings. The values are those of the pair with the highest work of separation less the cost of its two cuts, which is the potential's less what the bare slabs gain in DFT. Band edges are those of the unstrained bulk crystals in HSE06, plus any spin–orbit shift from r²SCAN in VASP, lined up by the atoms' potentials in each slab's middle, and followed to the interface along any field there.", "check_against_measurements": {"summary": "The valence offsets were compared with published measurements on 103 pairs, whatever face was measured, and the conduction offsets on 40, many of them derived from measured gaps. They were 0.91 and 0.93 eV off (root mean square). Half of the valence offsets were within 0.38 eV, but 19 missed by over 1 eV, and the worst by 3.9 eV. Sorted afterwards, those with a face that is said to be made neutral by a partly filled plane, or with a warning of a field, did no better than predicting no change, and those with a gap of over 6 eV were about 1.2 eV off. The work and the dipole are unchecked. About a fifth of the library was added after this comparison: most of its magnets, ordered alloys and semimetals, every crystal of over 24 atoms, and those with Pr, Nd or a noble gas.", "properties": {"valence offset": {"bar": "missed, with a mean error in a change of 0.92 eV, against a bar of 0.35 and 1.76 for predicting no change", "least_change_taken_as_resolved": "0.95 eV"}, "conduction offset": {"bar": "missed, with a mean error in a change of 0.70 eV, against a bar of 0.35 and 1.42 for predicting no change", "least_change_taken_as_resolved": "0.95 eV"}}}, "known_limit": "Our DFT code often warns that a k-mesh, which is shifted off Γ, lacks the crystal's symmetry. For 107 bulk crystals with that warning, the HSE06 gaps were within 0.1 eV of VASP's. Its effect on the slabs is untested.", "warnings": ["HSE06 can miss a magnet's gap by over 1 eV. It makes those of iron(III)'s and chromium(III)'s oxides too wide, and those of manganese(II)'s compounds too narrow.", "Nothing tests how far the two crystals would react in time, or whether this interface could be grown. Other faces, endings or oxygen contents can give very different values."], "caution": "Some of these results are doubtful; see the notes after them.", "substrate": {"formula": "MnS", "space_group": "Fm-3m", "lattice_lengths_A": [5.145, 5.145, 5.145], "face": "(100)", "cells_in_the_ending": 1, "outer_planes_before_relaxing": "Mn₂S₂, Mn₂S₂ at 2.6 Å", "on_the_relaxed_bare_face": "each element's outermost atom lies at a depth of 0.0 Å for S and 0.2 Å for Mn", "space_group_note": "The group is that without the spins. The cell was relaxed in a magnetic order of lower symmetry.", "hse06_gap_eV": 2.82, "r2scan_rvv10_gap_without_spin_orbit_coupling_eV": 1.64, "spin_orbit_coupling_included": false, "bare_ionisation_energy_eV": 5.33, "bare_electron_affinity_eV": 2.51}, "film": {"formula": "Zr3GeO8", "space_group": "I-42m", "lattice_lengths_A": [5.009, 5.009, 10.454], "face": "(001)", "cells_in_the_ending": 1, "outer_planes_before_relaxing": "O₂, Zr₂ at 1.0 Å, O₂ at 1.9 Å, O₂ at 2.6 Å", "on_the_relaxed_bare_face": "each element's outermost atom lies at a depth of 0.0 Å for O, 0.9 Å for Zr and 3.5 Å for Ge", "note": "The lattice lengths are the unstrained crystal's, and the bare levels the strained film's.", "hse06_gap_eV": 5.72, "r2scan_rvv10_gap_without_spin_orbit_coupling_eV": 4.58, "spin_orbit_coupling_included": true, "bare_ionisation_energy_eV": 8.75, "bare_electron_affinity_eV": 3.04}, "fit": "2 cells of Zr₃GeO₈(001) on 2 of MnS(100), with [110] along [01-1], in 52.9 Å² and 152 atoms; the film is strained by +2.9% and +2.5% in the plane and −1.5% along its normal", "values": {"valence_offset_eV": -3.12, "conduction_offset_eV": -0.23, "work_of_separation_J_per_m2": 1.5, "shortest_distance_across_A": 2.04, "interface_dipole_eV": 0.31, "alignment": "staggered (type II), with the lower conduction edge in Zr₃GeO₈ and the higher valence edge in MnS"}, "standard_errors": {"work_of_separation_J_per_m2": 0.02, "valence_offset_eV": 0.01, "conduction_offset_eV": 0.01, "interface_dipole_eV": 0.05, "shortest_distance_across_A": 0.02}, "definitions": {"valence_offset_eV": "The film's valence edge less the substrate's.", "conduction_offset_eV": "The film's conduction edge less the substrate's.", "work_of_separation_J_per_m2": "The energy to part the interface into two relaxed slabs, with the film still strained.", "shortest_distance_across_A": "The shortest distance between an atom of the substrate and one of the film.", "interface_dipole_eV": "How far joining raises the film's levels against the substrate's, from where a common vacuum level puts them.", "standard_errors": "Rough allowances for tied endings, a field in a slab, charge in r²SCAN's bands or a semimetal's gap on the k-mesh. They aren't statistical, and leave out the method's own error."}, "search": ["the learned potential PET-MAD, with D3's dispersion, relaxed 32 placings of 2 pairs of endings, and has a work of separation of 1.75 J/m² for this one", "MnS ends, before relaxing and in one cell of its face, in Mn₂S₂, Mn₂S₂ at 2.6 Å", "Zr₃GeO₈ ends, before relaxing and in one cell of its face, in O₂, Zr₂ at 1.0 Å, O₂ at 1.9 Å, O₂ at 2.6 Å", "the potential has no spin, and was given Mg in place of Mn"], "other_endings": ["in the same DFT with Zr₃GeO₈ ending in O₂, ZrGe at 0.9 Å, O₂ at 1.9 Å, O₂ at 2.6 Å, which ranks 0.02 J/m² behind: valence offset −3.15 eV, conduction offset −0.25 eV, dipole +0.21 eV and work of separation 1.45 J/m², with a bare ionisation energy of 8.68 eV for Zr₃GeO₈ and O–Mn nearest across (its joined cell's furthest atom, of O, moved 0.38 Å)", "another pair of endings ties with the first, in this ranking or in the potential's alone, so its values could have come first"], "bonding": "shortest distance across 2.04 Å (O–Mn, the film's atom first); contacts within 1.17 times their covalent radii and 0.7 Å of both atoms' shortest: O–Mn 7.6 per nm² at 2.04–2.05 Å, Zr–S 7.6 per nm² at 3.08 Å", "magnetism": ["bulk MnS is antiferromagnetic, with 4.3 µB on Mn, which came lowest from 3 collinear starts in VASP's r²SCAN before it was relaxed, by 76 meV for each magnetic atom; longer and non-collinear orders weren't tried, and the real crystal's may differ", "in our DFT code's spheres, which differ from VASP's, its magnetic atoms nearest the interface have 3.9 µB on Mn, against 4.3 µB on Mn at the bare face; inside the slab they have 4.3 µB on Mn", "MnS's cells are counted as magnetic ones, and its slab's moments needn't cancel", "with spins started as in the bulk, the joined cell has 0.0 µB, and its parts 0.0"], "moments_of_the_structures_atoms_bohr_magnetons": [4.29, 0.03, -4.29, -0.03, 4.3, -0.01, -4.3, 0.01, 4.29, 0.0, -4.29, -0.0, 4.28, -0.0, -4.28, 0.0, 4.28, -0.0, -4.28, 0.0, 4.3, -0.0, -4.3, 0.0, 3.89, -0.02, -3.9, 0.02, 4.29, 0.03, -4.29, -0.03, 4.3, -0.01, -4.3, 0.01, 4.29, 0.0, -4.29, -0.0, 4.28, -0.0, -4.28, 0.0, 4.28, -0.0, -4.28, 0.0, 4.3, -0.0, -4.3, 0.0, 3.9, -0.02, -3.89, 0.02, 0.0, -0.0, -0.0, -0.0, -0.0, 0.0, 0.0, 0.0, -0.0, -0.0, 0.0, 0.0, 0.0, 0.0, -0.0, -0.0, 0.0, -0.0, 0.0, 0.0, -0.0, -0.0, 0.0, 0.0, 0.0, 0.0, -0.0, -0.0, -0.0, 0.0, 0.0, 0.0, 0.0, -0.0, -0.0, 0.0, 0.0, 0.0, -0.0, 0.0, 0.0, -0.0, -0.0, -0.0, -0.01, 0.01, 0.03, -0.03, 0.0, 0.0, -0.0, -0.0, 0.0, 0.0, 0.0, 0.0, -0.0, -0.0, 0.0, 0.0, 0.0, 0.0, -0.0, -0.0, 0.0, 0.0, 0.0, 0.0, -0.0, -0.0, 0.0, 0.0, -0.0, -0.0, -0.0, 0.0, 0.0, -0.0, -0.0, -0.0, -0.0, 0.0, 0.0, -0.0, -0.0, -0.0, 0.0, -0.0, -0.0, 0.0, 0.0, 0.0, 0.01, -0.01, -0.03, 0.03], "structure": {"cell_A": [[0.0, 7.261, 0.0], [-7.292, 0.0, 0.0], [0.0, 0.0, 50.4]], "symbols": "Mn S Mn S Mn S Mn S Mn S Mn S Mn S Mn S Mn S Mn S Mn S Mn S Mn S Mn S Mn S Mn S Mn S Mn S Mn S Mn S Mn S Mn S Mn S Mn S Mn S Mn S Mn S Mn S O O Zr Ge O O O O Zr Zr O O O O Zr Ge O O O O Zr Zr O O O O Zr Ge O O O O Zr Zr O O O O Zr Ge O O O O Zr Zr O O O O Zr Ge O O O O Zr Zr O O O O Zr Ge O O O O Zr Zr O O O O Zr Ge O O O O Zr Zr O O O O Zr Ge O O O O Zr Zr O O", "substrate_atoms": 56, "positions_from_the_learned_potential_A": [[-3.65, 3.57, 6.76], [-1.82, 5.38, 6.57], [-3.65, 7.2, 6.75], [-1.82, 1.75, 6.57], [-1.82, 5.38, 9.19], [-3.65, 7.2, 9.27], [-1.82, 1.75, 9.19], [-3.65, 3.57, 9.27], [-3.65, 7.2, 11.84], [-1.82, 1.75, 11.84], [-3.65, 3.57, 11.84], [-1.82, 5.38, 11.84], [-1.82, 1.77, 14.42], [-3.65, 3.58, 14.42], [-1.82, 5.4, 14.42], [-3.65, 7.21, 14.42], [-3.65, 3.6, 16.99], [-1.82, 5.41, 16.99], [-3.65, 7.23, 16.99], [-1.82, 1.78, 16.99], [-1.81, 5.42, 19.62], [-3.64, 7.22, 19.56], [-1.83, 1.79, 19.62], [-3.64, 3.61, 19.57], [-3.65, 7.19, 22.11], [-1.85, 1.76, 22.21], [-3.64, 3.62, 22.12], [-1.78, 5.4, 22.21], [-0.0, 3.57, 6.76], [-5.47, 5.38, 6.57], [-0.0, 7.2, 6.75], [-5.47, 1.75, 6.57], [-5.47, 5.38, 9.19], [-0.0, 7.2, 9.27], [-5.47, 1.75, 9.19], [-0.0, 3.57, 9.27], [-7.29, 7.2, 11.84], [-5.47, 1.75, 11.84], [-7.29, 3.57, 11.84], [-5.47, 5.38, 11.84], [-5.47, 1.77, 14.42], [-7.29, 3.58, 14.42], [-5.47, 5.4, 14.42], [-7.29, 7.21, 14.42], [-7.29, 3.6, 16.99], [-5.47, 5.41, 16.99], [-7.29, 7.23, 16.99], [-5.47, 1.78, 16.99], [-5.48, 5.42, 19.62], [-7.29, 7.24, 19.57], [-5.46, 1.79, 19.62], [-7.29, 3.59, 19.56], [-7.29, 7.25, 22.12], [-5.43, 1.77, 22.21], [-7.29, 3.56, 22.11], [-5.5, 5.39, 22.21], [-5.98, 5.08, 43.82], [-2.04, 5.09, 43.83], [-3.96, 5.09, 42.9], [-0.36, 5.09, 43.18], [-0.42, 3.51, 42.25], [-0.4, 6.66, 42.24], [-2.51, 5.09, 41.24], [-5.29, 5.08, 41.26], [-1.82, 6.86, 40.39], [-1.84, 3.32, 40.41], [-0.03, 3.66, 39.51], [-0.02, 6.44, 39.51], [-2.11, 5.05, 38.75], [-5.19, 5.02, 38.74], [-0.0, 5.04, 37.82], [-3.65, 5.04, 37.82], [-7.28, 7.13, 36.89], [-0.03, 2.94, 36.9], [-5.88, 5.03, 36.18], [-1.42, 5.04, 36.18], [-1.83, 3.22, 35.24], [-1.83, 6.85, 35.24], [-0.01, 7.25, 34.31], [-0.0, 2.82, 34.31], [-5.76, 5.05, 33.6], [-1.55, 5.02, 33.6], [-3.65, 5.04, 32.67], [-0.01, 5.04, 32.67], [-7.28, 3.5, 31.75], [-0.03, 6.57, 31.75], [-2.24, 5.03, 31.03], [-5.07, 5.04, 31.03], [-1.83, 6.85, 30.1], [-1.83, 3.22, 30.09], [-0.01, 3.63, 29.15], [-0.0, 6.45, 29.17], [-2.09, 5.05, 28.43], [-5.21, 5.04, 28.43], [-0.0, 5.05, 27.52], [-3.65, 5.04, 27.54], [-0.0, 7.13, 26.65], [-0.02, 2.94, 26.61], [-5.85, 5.05, 25.83], [-1.44, 5.05, 25.83], [-1.81, 3.23, 24.97], [-1.83, 6.86, 24.96], [-7.29, 7.19, 24.1], [-7.28, 3.32, 24.06], [-2.33, 1.45, 43.82], [-5.69, 1.46, 43.83], [-0.31, 1.46, 42.9], [-4.0, 1.46, 43.18], [-4.06, 7.14, 42.25], [-4.04, 3.03, 42.24], [-6.16, 1.46, 41.24], [-1.65, 1.45, 41.26], [-5.47, 3.23, 40.39], [-5.49, 6.95, 40.41], [-3.68, 0.03, 39.51], [-3.67, 2.81, 39.51], [-5.76, 1.42, 38.75], [-1.55, 1.39, 38.74], [-3.65, 1.41, 37.82], [-0.01, 1.41, 37.82], [-3.64, 3.5, 36.89], [-3.67, 6.57, 36.9], [-2.24, 1.4, 36.18], [-5.07, 1.41, 36.18], [-5.47, 6.85, 35.24], [-5.47, 3.22, 35.24], [-3.65, 3.62, 34.31], [-3.65, 6.45, 34.31], [-2.11, 1.42, 33.6], [-5.19, 1.39, 33.6], [-0.0, 1.41, 32.67], [-3.65, 1.41, 32.67], [-3.64, 7.13, 31.75], [-3.67, 2.94, 31.75], [-5.88, 1.4, 31.03], [-1.42, 1.41, 31.03], [-5.47, 3.22, 30.1], [-5.47, 6.85, 30.09], [-3.65, 0.0, 29.16], [-3.65, 2.82, 29.17], [-5.74, 1.42, 28.42], [-1.56, 1.41, 28.43], [-3.65, 1.42, 27.52], [-0.01, 1.41, 27.54], [-3.65, 3.5, 26.65], [-3.66, 6.57, 26.61], [-2.21, 1.42, 25.83], [-5.09, 1.42, 25.83], [-5.47, 6.86, 24.97], [-5.46, 3.23, 24.96], [-3.64, 3.56, 24.1], [-3.65, 6.95, 24.06]], "relaxed_positions_A": [[-3.65, 3.57, 6.76], [-1.82, 5.38, 6.57], [-3.65, 7.2, 6.75], [-1.82, 1.75, 6.57], [-1.82, 5.38, 9.19], [-3.65, 7.2, 9.27], [-1.82, 1.75, 9.19], [-3.65, 3.57, 9.27], [-3.65, 7.2, 11.84], [-1.82, 1.75, 11.84], [-3.65, 3.57, 11.84], [-1.82, 5.38, 11.84], [-1.82, 1.77, 14.42], [-3.65, 3.58, 14.42], [-1.82, 5.4, 14.42], [-3.65, 7.21, 14.42], [-3.65, 3.6, 16.99], [-1.82, 5.41, 16.99], [-3.65, 7.23, 16.99], [-1.82, 1.78, 16.99], [-1.81, 5.39, 19.62], [-3.65, 7.2, 19.55], [-1.83, 1.76, 19.62], [-3.65, 3.59, 19.56], [-3.65, 7.23, 22.05], [-1.87, 1.78, 22.24], [-3.64, 3.68, 22.06], [-1.78, 5.41, 22.23], [-0.0, 3.57, 6.76], [-5.47, 5.38, 6.57], [-0.0, 7.2, 6.75], [-5.47, 1.75, 6.57], [-5.47, 5.38, 9.19], [-0.0, 7.2, 9.27], [-5.47, 1.75, 9.19], [-0.0, 3.57, 9.27], [-7.29, 7.2, 11.84], [-5.47, 1.75, 11.84], [-7.29, 3.57, 11.84], [-5.47, 5.38, 11.84], [-5.47, 1.77, 14.42], [-7.29, 3.58, 14.42], [-5.47, 5.4, 14.42], [-7.29, 7.21, 14.42], [-7.29, 3.6, 16.99], [-5.47, 5.41, 16.99], [-7.29, 7.23, 16.99], [-5.47, 1.78, 16.99], [-5.48, 5.39, 19.62], [-7.29, 7.22, 19.56], [-5.46, 1.76, 19.62], [-7.29, 3.57, 19.55], [-7.29, 7.31, 22.06], [-5.42, 1.78, 22.23], [-7.29, 3.6, 22.05], [-5.51, 5.41, 22.24], [-5.98, 5.09, 43.8], [-2.04, 5.1, 43.82], [-3.96, 5.1, 42.88], [-0.35, 5.1, 43.16], [-0.42, 3.52, 42.23], [-0.4, 6.67, 42.22], [-2.51, 5.1, 41.23], [-5.29, 5.09, 41.25], [-1.82, 6.87, 40.38], [-1.84, 3.33, 40.4], [-0.03, 3.67, 39.49], [-0.02, 6.45, 39.49], [-2.11, 5.06, 38.73], [-5.19, 5.03, 38.73], [-0.0, 5.05, 37.8], [-3.65, 5.05, 37.81], [-7.28, 7.14, 36.88], [-0.02, 2.95, 36.88], [-5.88, 5.04, 36.16], [-1.42, 5.05, 36.16], [-1.83, 3.23, 35.23], [-1.83, 6.86, 35.23], [-0.01, 7.26, 34.3], [-0.0, 2.82, 34.3], [-5.76, 5.06, 33.58], [-1.55, 5.03, 33.58], [-3.65, 5.05, 32.65], [-0.0, 5.05, 32.66], [-7.28, 3.51, 31.73], [-0.02, 6.58, 31.73], [-2.24, 5.04, 31.01], [-5.07, 5.05, 31.01], [-1.83, 6.86, 30.08], [-1.83, 3.23, 30.08], [-0.01, 3.63, 29.15], [-0.0, 6.45, 29.17], [-2.1, 5.05, 28.42], [-5.2, 5.04, 28.42], [-0.0, 5.05, 27.5], [-3.65, 5.05, 27.53], [-0.0, 7.13, 26.65], [-0.01, 2.95, 26.61], [-5.86, 5.06, 25.82], [-1.44, 5.06, 25.82], [-1.82, 3.23, 24.95], [-1.82, 6.86, 24.95], [-7.29, 7.21, 24.11], [-7.29, 3.3, 24.07], [-2.33, 1.46, 43.8], [-5.69, 1.47, 43.82], [-0.31, 1.47, 42.88], [-4.0, 1.47, 43.16], [-4.06, 7.15, 42.23], [-4.04, 3.03, 42.22], [-6.16, 1.47, 41.23], [-1.64, 1.46, 41.25], [-5.47, 3.24, 40.38], [-5.49, 6.96, 40.4], [-3.68, 0.04, 39.49], [-3.67, 2.82, 39.49], [-5.76, 1.43, 38.73], [-1.55, 1.4, 38.73], [-3.65, 1.41, 37.8], [-0.0, 1.42, 37.81], [-3.64, 3.51, 36.88], [-3.67, 6.58, 36.88], [-2.24, 1.41, 36.16], [-5.07, 1.42, 36.16], [-5.47, 6.86, 35.23], [-5.47, 3.23, 35.23], [-3.65, 3.63, 34.3], [-3.65, 6.45, 34.3], [-2.11, 1.43, 33.58], [-5.19, 1.4, 33.58], [-0.0, 1.41, 32.65], [-3.65, 1.42, 32.66], [-3.64, 7.14, 31.73], [-3.67, 2.95, 31.73], [-5.88, 1.41, 31.01], [-1.42, 1.42, 31.01], [-5.47, 3.23, 30.08], [-5.47, 6.86, 30.08], [-3.65, 0.0, 29.15], [-3.65, 2.82, 29.17], [-5.74, 1.42, 28.42], [-1.56, 1.41, 28.42], [-3.65, 1.42, 27.5], [-0.0, 1.42, 27.53], [-3.65, 3.5, 26.65], [-3.65, 6.58, 26.61], [-2.21, 1.43, 25.82], [-5.08, 1.43, 25.82], [-5.47, 6.86, 24.95], [-5.46, 3.23, 24.95], [-3.64, 3.58, 24.11], [-3.65, 6.93, 24.07]], "largest_force_eV_per_A": 0.042}, "notes_on_the_results": {"warnings": ["The slab of Zr₃GeO₈ carries a field, by which its levels are put 0.16 eV lower at the interface than in its middle. The values are less sure for that.", "In the slab of Zr₃GeO₈, the elements' potentials have shifted from the bulk's by amounts that differ by 0.35 eV, and their mean places its edges."]}, "run_times": ["structure search with the learned potential PET-MAD and D3 (152 atoms): 362 s on 16 vCPUs (AMD EPYC).", "r²SCAN+rVV10 potentials and edges of a bulk crystal in our DFT code, 2 runs (4 to 12 atoms): 8 to 9 s each on 16 vCPUs (AMD EPYC, Intel Xeon).", "HSE06 band edges of a bulk crystal in our DFT code, 2 runs (4 to 12 atoms): 10 to 13 s each on 16 vCPUs (AMD EPYC, Intel Xeon).", "r²SCAN+rVV10 relaxation of a slab in our DFT code, 5 runs (56 to 152 atoms): 67 to 410 s each on 16 vCPUs (AMD EPYC, Intel Xeon).", "r²SCAN+rVV10 single point of a slab in our DFT code, 2 runs (152 atoms): 244 to 366 s each on 60 vCPUs (AMD EPYC, Intel Xeon).", "r²SCAN+rVV10 single point of a slab in our DFT code, 3 runs (56 to 96 atoms): 68 to 84 s each on 16 vCPUs (AMD EPYC)."]}